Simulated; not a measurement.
{"material": "Pnma LaBO₃(011) on R-3m Ba₃P₂O₈(0001)", "family": "junctions of semiconductors and insulators", "design": {"substrate": "Ba3P2O8", "film": "LaBO3", "fit": 1}, "method": "One abrupt interface between two stoichiometric slabs in vacuum, at 0 K, with the film strained to the substrate. Indices are on the axes of each space group's standard setting. Each crystal was relaxed beforehand in r²SCAN+rVV10 in VASP. The learned potential PET-MAD ranked its faces and endings, and with D3 chose the arrangement, and but for magnetic metals and some other magnets set the film's thinning and inner displacements and each slab's far face, which DFT holds as they are. r²SCAN+rVV10 in our DFT code (PAW, 480 eV, dipole correction) relaxed up to 6 Å on each side of the interface, and the same atoms of each slab alone, for up to three pairs of endings. The values are those of the pair with the highest work of separation less the cost of its two cuts, which is the potential's less what the bare slabs gain in DFT. Band edges are those of the unstrained bulk crystals in HSE06, plus any spin–orbit shift from r²SCAN in VASP, lined up by the atoms' potentials in each slab's middle, and followed to the interface along any field there.", "check_against_measurements": {"summary": "The valence offsets were compared with published measurements on 103 pairs, whatever face was measured, and the conduction offsets on 40, many of them derived from measured gaps. They were 0.91 and 0.93 eV off (root mean square). Half of the valence offsets were within 0.38 eV, but 19 missed by over 1 eV, and the worst by 3.9 eV. Sorted afterwards, those with a face that is said to be made neutral by a partly filled plane, or with a warning of a field, did no better than predicting no change, and those with a gap of over 6 eV were about 1.2 eV off. The work and the dipole are unchecked. About a fifth of the library was added after this comparison: most of its magnets, ordered alloys and semimetals, every crystal of over 24 atoms, and those with Pr, Nd or a noble gas.", "properties": {"valence offset": {"bar": "missed, with a mean error in a change of 0.92 eV, against a bar of 0.35 and 1.76 for predicting no change", "least_change_taken_as_resolved": "0.95 eV"}, "conduction offset": {"bar": "missed, with a mean error in a change of 0.70 eV, against a bar of 0.35 and 1.42 for predicting no change", "least_change_taken_as_resolved": "0.95 eV"}}}, "known_limit": "Our DFT code often warns that a k-mesh, which is shifted off Γ, lacks the crystal's symmetry. For 107 bulk crystals with that warning, the HSE06 gaps were within 0.1 eV of VASP's. Its effect on the slabs is untested.", "warnings": ["Nothing tests how far the two crystals would react in time, or whether this interface could be grown. Other faces, endings or oxygen contents can give very different values."], "substrate": {"formula": "Ba3P2O8", "space_group": "R-3m", "lattice_lengths_A": [5.575, 5.575, 20.902], "face": "(0001)", "cells_in_the_ending": 1, "outer_planes_before_relaxing": "Ba, O₃ at 0.5 Å, P at 1.1 Å, BaO₂ at 2.6 Å", "on_the_relaxed_bare_face": "each element's outermost atom lies at a depth of 0.0 Å for Ba, 0.4 Å for O and 0.9 Å for P", "hse06_gap_eV": 7.06, "r2scan_rvv10_gap_without_spin_orbit_coupling_eV": 5.98, "spin_orbit_coupling_included": true, "bare_ionisation_energy_eV": 5.31, "bare_electron_affinity_eV": -1.75}, "film": {"formula": "LaBO3", "space_group": "Pnma", "lattice_lengths_A": [5.806, 5.108, 8.235], "face": "(011)", "cells_in_the_ending": 1, "outer_planes_before_relaxing": "La₂O₂, O₄ at 0.7 Å, B₄ at 1.5 Å, O₄ at 2.2 Å", "on_the_relaxed_bare_face": "each element's outermost atom lies at a depth of 0.0 Å for O, 0.1 Å for La and 1.3 Å for B", "note": "The lattice lengths are the unstrained crystal's, and the bare levels the strained film's.", "hse06_gap_eV": 6.73, "r2scan_rvv10_gap_without_spin_orbit_coupling_eV": 5.33, "spin_orbit_coupling_included": true, "bare_ionisation_energy_eV": 5.68, "bare_electron_affinity_eV": -1.06}, "fit": "1 cell of LaBO₃(011) on 2 of Ba₃P₂O₈(0001), with [100] along [1-210], in 53.8 Å² and 178 atoms; the film is strained by −0.4% and −4.0% in the plane and +1.5% along its normal", "values": {"valence_offset_eV": -0.04, "conduction_offset_eV": -0.36, "work_of_separation_J_per_m2": 1.06, "shortest_distance_across_A": 2.56, "interface_dipole_eV": 0.33, "alignment": "between types I and II, as the two valence edges are nearly level"}, "standard_errors": {}, "definitions": {"valence_offset_eV": "The film's valence edge less the substrate's.", "conduction_offset_eV": "The film's conduction edge less the substrate's.", "work_of_separation_J_per_m2": "The energy to part the interface into two relaxed slabs, with the film still strained.", "shortest_distance_across_A": "The shortest distance between an atom of the substrate and one of the film.", "interface_dipole_eV": "How far joining raises the film's levels against the substrate's, from where a common vacuum level puts them."}, "search": ["the learned potential PET-MAD, with D3's dispersion, relaxed 32 placings, and has a work of separation of 1.09 J/m² for this one", "Ba₃P₂O₈ ends, before relaxing and in one cell of its face, in Ba, O₃ at 0.5 Å, P at 1.1 Å, BaO₂ at 2.6 Å", "LaBO₃ ends, before relaxing and in one cell of its face, in La₂O₂, O₄ at 0.7 Å, B₄ at 1.5 Å, O₄ at 2.2 Å"], "other_endings": [], "bonding": "shortest distance across 2.56 Å (La–O, the film's atom first); contacts within 1.17 times their covalent radii and 0.7 Å of both atoms' shortest: La–O 5.6 per nm² at 2.56–2.96 Å, O–Ba 7.4 per nm² at 2.63–2.91 Å, B–Ba 1.9 per nm² at 3.24 Å, La–P 1.9 per nm² at 3.29 Å", "structure": {"cell_A": [[5.575, 0.0, 0.0], [0.0, 9.656, 0.0], [0.0, 0.0, 56.0]], "symbols": "Ba O O O P O Ba O P O O O Ba Ba O O O P O Ba O P O O O Ba Ba O O O P O Ba O P O O O Ba Ba O O O P O Ba O P O O O Ba Ba O O O P O Ba O P O O O Ba Ba O O O P O Ba O P O O O Ba La La O O O O O O B B B B O O O O O O La La La La O O O O O O B B B B O O O O O O La La La La O O O O O O B B B B O O O O O O La La La La O O O O O O B B B B O O O O O O La La La La O O O O O O B B B B O O O O O O La La", "substrate_atoms": 78, "positions_from_the_learned_potential_A": [[2.79, 4.83, 7.26], [4.04, 2.33, 7.7], [1.53, 2.34, 7.69], [2.78, 0.16, 7.69], [2.79, 1.61, 8.23], [2.78, 1.6, 9.77], [0.0, 3.22, 9.73], [2.79, 4.83, 9.79], [2.79, 4.83, 11.33], [1.53, 4.1, 11.85], [4.05, 4.1, 11.85], [0.0, 1.45, 11.85], [2.79, 1.61, 12.39], [5.58, 3.22, 14.11], [1.26, 0.73, 14.65], [4.32, 0.73, 14.65], [2.79, 3.37, 14.65], [2.79, 4.83, 15.18], [0.0, 0.0, 16.72], [2.79, 1.61, 16.73], [5.58, 3.22, 16.75], [-0.0, 3.22, 18.28], [4.32, 2.49, 18.81], [1.26, 2.49, 18.81], [0.0, 4.67, 18.81], [0.0, 0.0, 19.36], [2.79, 1.61, 21.08], [1.27, 3.96, 21.65], [4.32, 3.94, 21.71], [0.02, 1.77, 21.57], [0.03, 3.2, 22.18], [0.1, 3.07, 23.71], [0.01, 0.16, 23.75], [2.93, 1.37, 23.78], [2.91, 1.67, 25.27], [1.67, 1.02, 25.95], [4.13, 1.01, 25.99], [2.92, 3.16, 25.6], [0.23, 3.27, 26.48], [0.0, 9.65, 7.26], [1.26, 7.16, 7.7], [4.32, 7.17, 7.69], [5.57, 4.99, 7.69], [5.57, 6.44, 8.23], [5.57, 6.43, 9.77], [2.79, 8.05, 9.73], [0.0, 9.65, 9.79], [0.0, 0.0, 11.33], [4.32, 8.93, 11.85], [1.26, 8.93, 11.85], [2.79, 6.28, 11.85], [0.0, 6.44, 12.39], [2.79, 8.05, 14.11], [4.05, 5.56, 14.65], [1.53, 5.56, 14.65], [5.58, 8.2, 14.65], [-0.0, 9.66, 15.18], [2.79, 4.83, 16.72], [5.58, 6.44, 16.73], [2.79, 8.05, 16.75], [2.79, 8.05, 18.28], [1.53, 7.32, 18.81], [4.05, 7.32, 18.81], [2.79, 9.5, 18.81], [2.79, 4.83, 19.36], [5.58, 6.44, 21.08], [4.04, 8.78, 21.68], [1.51, 8.8, 21.6], [2.77, 6.6, 21.51], [2.76, 8.03, 22.1], [2.68, 7.9, 23.63], [2.78, 4.95, 23.72], [5.38, 6.14, 23.79], [5.48, 6.43, 25.3], [4.26, 5.78, 26.04], [1.2, 5.79, 25.87], [5.47, 7.93, 25.58], [2.54, 8.12, 26.12], [0.51, 9.53, 48.59], [0.45, 4.7, 48.6], [5.35, 2.27, 48.74], [1.17, 7.09, 48.74], [2.39, 3.55, 48.01], [4.14, 8.38, 48.01], [2.4, 1.1, 47.99], [4.13, 5.93, 47.99], [2.39, 2.33, 47.39], [4.14, 7.16, 47.4], [1.32, 7.1, 47.39], [5.21, 2.27, 47.39], [1.32, 8.3, 46.68], [5.21, 3.47, 46.68], [1.28, 5.93, 46.65], [5.25, 1.11, 46.65], [4.1, 7.17, 45.99], [2.43, 2.35, 45.99], [3.26, 9.59, 45.87], [3.28, 4.77, 45.87], [0.53, 2.43, 44.43], [0.42, 7.26, 44.42], [5.2, 4.81, 44.26], [1.33, 9.64, 44.26], [2.45, 6.14, 43.71], [4.08, 1.31, 43.71], [2.4, 3.78, 43.63], [4.13, 8.6, 43.63], [2.37, 4.98, 42.98], [4.16, 0.16, 42.99], [1.37, 0.01, 42.89], [5.16, 4.84, 42.89], [1.35, 1.22, 42.24], [5.18, 6.05, 42.24], [1.29, 8.52, 42.16], [5.24, 3.69, 42.16], [4.14, 0.18, 41.61], [2.39, 5.01, 41.61], [3.23, 2.58, 41.46], [3.3, 7.41, 41.46], [0.52, 5.1, 40.01], [0.44, 0.28, 40.0], [5.18, 7.5, 39.86], [1.35, 2.67, 39.86], [2.45, 8.82, 39.3], [4.08, 3.99, 39.3], [2.4, 6.46, 39.22], [4.13, 1.63, 39.22], [2.37, 7.67, 38.58], [4.16, 2.84, 38.58], [1.37, 2.7, 38.48], [5.16, 7.52, 38.48], [1.35, 3.91, 37.83], [5.18, 8.73, 37.83], [1.29, 1.55, 37.75], [5.24, 6.38, 37.75], [4.14, 2.87, 37.2], [2.39, 7.7, 37.2], [3.23, 5.26, 37.05], [3.3, 0.43, 37.05], [0.52, 7.79, 35.6], [0.44, 2.96, 35.6], [5.18, 0.52, 35.45], [1.35, 5.35, 35.45], [2.45, 1.84, 34.9], [4.08, 6.67, 34.9], [2.4, 9.14, 34.82], [4.13, 4.31, 34.82], [2.37, 0.69, 34.17], [4.16, 5.52, 34.17], [1.37, 5.38, 34.07], [5.16, 0.55, 34.07], [1.35, 6.59, 33.43], [5.18, 1.76, 33.43], [1.29, 4.23, 33.35], [5.24, 9.06, 33.35], [4.13, 5.55, 32.8], [2.4, 0.72, 32.8], [3.21, 7.94, 32.62], [3.32, 3.11, 32.65], [0.49, 0.75, 31.18], [0.46, 5.63, 31.18], [5.22, 3.2, 31.05], [1.31, 8.02, 31.03], [2.46, 4.45, 30.5], [4.06, 9.26, 30.45], [2.41, 2.09, 30.46], [4.11, 6.9, 30.38], [2.37, 3.29, 29.78], [4.08, 8.1, 29.71], [1.35, 8.04, 29.63], [5.18, 3.21, 29.66], [1.33, 9.26, 29.03], [5.2, 4.42, 29.02], [1.36, 6.83, 29.0], [5.22, 2.02, 29.0], [3.92, 8.12, 28.36], [2.42, 3.3, 28.41], [3.21, 0.9, 28.44], [3.28, 5.62, 28.38]], "relaxed_positions_A": [[2.79, 4.83, 7.26], [4.04, 2.33, 7.7], [1.53, 2.34, 7.69], [2.78, 0.16, 7.69], [2.79, 1.61, 8.23], [2.78, 1.6, 9.77], [0.0, 3.22, 9.73], [2.79, 4.83, 9.79], [2.79, 4.83, 11.33], [1.53, 4.1, 11.85], [4.05, 4.1, 11.85], [0.0, 1.45, 11.85], [2.79, 1.61, 12.39], [5.58, 3.22, 14.11], [1.26, 0.73, 14.65], [4.32, 0.73, 14.65], [2.79, 3.37, 14.65], [2.79, 4.83, 15.18], [0.0, 0.0, 16.72], [2.79, 1.61, 16.73], [5.58, 3.22, 16.75], [0.0, 3.22, 18.28], [4.32, 2.49, 18.81], [1.26, 2.49, 18.81], [0.0, 4.67, 18.81], [0.0, 0.0, 19.36], [2.79, 1.61, 21.08], [1.27, 3.96, 21.64], [4.32, 3.94, 21.7], [0.02, 1.77, 21.56], [0.03, 3.2, 22.17], [0.1, 3.07, 23.7], [0.01, 0.16, 23.75], [2.93, 1.37, 23.76], [2.91, 1.67, 25.26], [1.67, 1.02, 25.93], [4.13, 1.0, 25.97], [2.92, 3.16, 25.59], [0.24, 3.26, 26.49], [0.0, 9.65, 7.26], [1.26, 7.16, 7.7], [4.32, 7.17, 7.69], [5.57, 4.99, 7.69], [5.57, 6.44, 8.23], [5.57, 6.43, 9.77], [2.79, 8.05, 9.73], [0.0, 9.65, 9.79], [0.0, 0.0, 11.33], [4.32, 8.93, 11.85], [1.26, 8.93, 11.85], [2.79, 6.28, 11.85], [0.0, 6.44, 12.39], [2.79, 8.05, 14.11], [4.05, 5.56, 14.65], [1.53, 5.56, 14.65], [5.58, 8.2, 14.65], [0.0, 9.66, 15.18], [2.79, 4.83, 16.72], [5.58, 6.44, 16.73], [2.79, 8.05, 16.75], [2.79, 8.05, 18.28], [1.53, 7.32, 18.81], [4.05, 7.32, 18.81], [2.79, 9.5, 18.81], [2.79, 4.83, 19.36], [5.58, 6.44, 21.08], [4.05, 8.78, 21.67], [1.51, 8.8, 21.59], [2.77, 6.6, 21.51], [2.76, 8.03, 22.1], [2.67, 7.91, 23.63], [2.77, 4.95, 23.72], [5.37, 6.14, 23.77], [5.47, 6.42, 25.28], [4.25, 5.77, 26.02], [1.19, 5.78, 25.85], [5.46, 7.92, 25.56], [2.51, 8.12, 26.14], [0.51, 9.53, 48.59], [0.46, 4.7, 48.6], [5.36, 2.27, 48.74], [1.18, 7.1, 48.74], [2.4, 3.55, 48.01], [4.15, 8.38, 48.01], [2.41, 1.1, 47.99], [4.14, 5.93, 47.99], [2.39, 2.33, 47.39], [4.15, 7.16, 47.4], [1.33, 7.1, 47.39], [5.21, 2.28, 47.39], [1.33, 8.3, 46.68], [5.21, 3.47, 46.68], [1.29, 5.93, 46.65], [5.26, 1.11, 46.65], [4.11, 7.17, 45.99], [2.44, 2.35, 45.99], [3.26, 9.59, 45.87], [3.29, 4.77, 45.87], [0.54, 2.43, 44.43], [0.43, 7.26, 44.42], [5.21, 4.81, 44.26], [1.34, 9.64, 44.26], [2.46, 6.14, 43.71], [4.09, 1.31, 43.71], [2.41, 3.78, 43.63], [4.14, 8.6, 43.63], [2.38, 4.99, 42.98], [4.17, 0.16, 42.99], [1.38, 0.02, 42.89], [5.16, 4.84, 42.89], [1.35, 1.23, 42.24], [5.19, 6.05, 42.24], [1.29, 8.52, 42.16], [5.25, 3.69, 42.16], [4.14, 0.18, 41.61], [2.4, 5.01, 41.61], [3.23, 2.58, 41.46], [3.31, 7.41, 41.46], [0.52, 5.1, 40.01], [0.44, 0.28, 40.0], [5.19, 7.5, 39.86], [1.36, 2.67, 39.86], [2.46, 8.82, 39.3], [4.09, 3.99, 39.3], [2.41, 6.46, 39.22], [4.14, 1.63, 39.22], [2.38, 7.67, 38.58], [4.17, 2.84, 38.58], [1.38, 2.7, 38.48], [5.16, 7.53, 38.48], [1.35, 3.91, 37.83], [5.19, 8.74, 37.83], [1.29, 1.55, 37.75], [5.25, 6.38, 37.75], [4.14, 2.87, 37.2], [2.4, 7.7, 37.2], [3.23, 5.26, 37.05], [3.31, 0.44, 37.05], [0.52, 7.79, 35.6], [0.44, 2.96, 35.6], [5.19, 0.52, 35.45], [1.36, 5.35, 35.45], [2.46, 1.85, 34.9], [4.09, 6.67, 34.9], [2.41, 9.14, 34.82], [4.14, 4.31, 34.82], [2.38, 0.69, 34.17], [4.17, 5.52, 34.17], [1.38, 5.38, 34.07], [5.16, 0.55, 34.07], [1.35, 6.59, 33.43], [5.19, 1.76, 33.43], [1.29, 4.23, 33.35], [5.25, 9.06, 33.35], [4.14, 5.55, 32.8], [2.41, 0.72, 32.8], [3.22, 7.94, 32.64], [3.32, 3.11, 32.66], [0.5, 0.75, 31.19], [0.46, 5.63, 31.19], [5.22, 3.19, 31.05], [1.32, 8.02, 31.03], [2.47, 4.45, 30.49], [4.08, 9.26, 30.45], [2.42, 2.09, 30.46], [4.12, 6.9, 30.39], [2.38, 3.29, 29.78], [4.09, 8.1, 29.71], [1.35, 8.04, 29.62], [5.19, 3.21, 29.67], [1.34, 9.27, 29.02], [5.21, 4.42, 29.02], [1.36, 6.84, 28.98], [5.23, 2.02, 28.99], [3.93, 8.12, 28.36], [2.42, 3.29, 28.41], [3.23, 0.9, 28.44], [3.28, 5.62, 28.38]], "largest_force_eV_per_A": 0.06}, "run_times": ["structure search with the learned potential PET-MAD and D3 (178 atoms): 327 s on 16 vCPUs (Intel Xeon).", "r²SCAN+rVV10 potentials and edges of a bulk crystal in our DFT code, 2 runs (13 to 20 atoms): 5 to 9 s each on 16 vCPUs (AMD EPYC).", "HSE06 band edges of a bulk crystal in our DFT code, 2 runs (13 to 20 atoms): 14 to 21 s each on 16 vCPUs (AMD EPYC, Intel Xeon).", "r²SCAN+rVV10 relaxation of a slab in our DFT code, 3 runs (78 to 178 atoms): 67 to 357 s each on 16 vCPUs (AMD EPYC).", "r²SCAN+rVV10 single point of a slab in our DFT code, 3 runs (78 to 178 atoms): 43 to 128 s each on 16 vCPUs (AMD EPYC)."]}